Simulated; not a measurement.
{"material": "F-43m TiPtGe(100) on Pnma SrHfO₃(010)", "family": "junctions of semiconductors and insulators", "design": {"substrate": "SrHfO3", "film": "TiPtGe", "fit": 1}, "method": "One abrupt interface between two stoichiometric slabs in vacuum, at 0 K, with the film strained to the substrate. Indices are on the axes of each space group's standard setting. Each crystal was relaxed beforehand in r²SCAN+rVV10 in VASP. The learned potential PET-MAD ranked its faces and endings, and with D3 chose the arrangement, and but for magnetic metals and some other magnets set the film's thinning and inner displacements and each slab's far face, which DFT holds as they are. r²SCAN+rVV10 in our DFT code (PAW, 480 eV, dipole correction) relaxed up to 6 Å on each side of the interface, and the same atoms of each slab alone, for up to three pairs of endings. The values are those of the pair with the highest work of separation less the cost of its two cuts, which is the potential's less what the bare slabs gain in DFT. Band edges are those of the unstrained bulk crystals in HSE06, plus any spin–orbit shift from r²SCAN in VASP, lined up by the atoms' potentials in each slab's middle, and followed to the interface along any field there.", "check_against_measurements": {"summary": "The valence offsets were compared with published measurements on 103 pairs, whatever face was measured, and the conduction offsets on 40, many of them derived from measured gaps. They were 0.91 and 0.93 eV off (root mean square). Half of the valence offsets were within 0.38 eV, but 19 missed by over 1 eV, and the worst by 3.9 eV. Sorted afterwards, those with a face that is said to be made neutral by a partly filled plane, or with a warning of a field, did no better than predicting no change, and those with a gap of over 6 eV were about 1.2 eV off. The work and the dipole are unchecked. About a fifth of the library was added after this comparison: most of its magnets, ordered alloys and semimetals, every crystal of over 24 atoms, and those with Pr, Nd or a noble gas.", "properties": {"valence offset": {"bar": "missed, with a mean error in a change of 0.92 eV, against a bar of 0.35 and 1.76 for predicting no change", "least_change_taken_as_resolved": "0.95 eV"}, "conduction offset": {"bar": "missed, with a mean error in a change of 0.70 eV, against a bar of 0.35 and 1.42 for predicting no change", "least_change_taken_as_resolved": "0.95 eV"}}}, "known_limit": "Our DFT code often warns that a k-mesh, which is shifted off Γ, lacks the crystal's symmetry. For 107 bulk crystals with that warning, the HSE06 gaps were within 0.1 eV of VASP's. Its effect on the slabs is untested.", "warnings": ["Nothing tests how far the two crystals would react in time, or whether this interface could be grown. Other faces, endings or oxygen contents can give very different values."], "caution": "Some of these results are doubtful; see the notes after them.", "substrate": {"formula": "SrHfO3", "space_group": "Pnma", "lattice_lengths_A": [5.779, 8.146, 5.761], "face": "(010)", "cells_in_the_ending": 1, "outer_planes_before_relaxing": "Hf₂O₂, O₂ at 0.6 Å, Sr₂O₂ at 2.3 Å", "on_the_relaxed_bare_face": "each element's outermost atom lies at a depth of 0.0 Å for O, 0.3 Å for Hf and 2.1 Å for Sr", "hse06_gap_eV": 5.74, "r2scan_rvv10_gap_without_spin_orbit_coupling_eV": 4.77, "spin_orbit_coupling_included": true, "bare_ionisation_energy_eV": 6.8, "bare_electron_affinity_eV": 1.06}, "film": {"formula": "TiPtGe", "space_group": "F-43m", "lattice_lengths_A": [5.937, 5.937, 5.937], "face": "(100)", "cells_in_the_ending": 2, "outer_planes_before_relaxing": "Pt, Ti₂Ge₂ at 1.5 Å, Pt₂ at 3.0 Å", "on_the_relaxed_bare_face": "each element's outermost atom lies at a depth of 0.0 Å for Pt, 1.2 Å for Ge and 1.3 Å for Ti", "note": "The lattice lengths are the unstrained crystal's, and the bare levels the strained film's.", "hse06_gap_eV": 1.5, "r2scan_rvv10_gap_without_spin_orbit_coupling_eV": 1.1, "spin_orbit_coupling_included": true, "bare_ionisation_energy_eV": 4.8, "bare_electron_affinity_eV": 3.29}, "fit": "2 cells of TiPtGe(100) on 1 of SrHfO₃(010), with [001] along [001], in 33.3 Å² and 98 atoms; the film is strained by −2.7% and −3.0% in the plane and +3.4% along its normal", "values": {"valence_offset_eV": 3.43, "conduction_offset_eV": -0.81, "work_of_separation_J_per_m2": 1.61, "shortest_distance_across_A": 2.09, "interface_dipole_eV": 1.42, "alignment": "straddling (type I), with the lower conduction edge in TiPtGe and the higher valence edge in TiPtGe"}, "standard_errors": {}, "definitions": {"valence_offset_eV": "The film's valence edge less the substrate's.", "conduction_offset_eV": "The film's conduction edge less the substrate's.", "work_of_separation_J_per_m2": "The energy to part the interface into two relaxed slabs, with the film still strained.", "shortest_distance_across_A": "The shortest distance between an atom of the substrate and one of the film.", "interface_dipole_eV": "How far joining raises the film's levels against the substrate's, from where a common vacuum level puts them."}, "search": ["the learned potential PET-MAD, with D3's dispersion, relaxed 32 placings of 2 pairs of endings, and has a work of separation of 1.59 J/m² for this one", "SrHfO₃ ends, before relaxing and in one cell of its face, in Hf₂O₂, O₂ at 0.6 Å, Sr₂O₂ at 2.3 Å", "TiPtGe(100) is made neutral by a partly filled outer plane, and ends, before relaxing and in 2 cells of its face, in Pt, Ti₂Ge₂ at 1.5 Å, Pt₂ at 3.0 Å"], "other_endings": ["in the same DFT with SrHfO₃ ending in Sr₂O₂, Hf₂O₂ at 1.9 Å, O₂ at 2.3 Å, which ranks 0.42 J/m² behind: valence offset +2.75 eV, conduction offset −1.49 eV, dipole +2.29 eV and work of separation 1.19 J/m², with a bare ionisation energy of 5.26 eV for SrHfO₃ and Pt–O nearest across (its joined cell's furthest atom, of Pt, moved 0.31 Å; less sure, for next to no gap in the joined cell and states deep in a bare slab's gap)"], "bonding": "shortest distance across 2.09 Å (Ti–O, the film's atom first); contacts within 1.17 times their covalent radii and 0.7 Å of both atoms' shortest: Ti–O 3.0 per nm² at 2.09 Å, Pt–O 3.0 per nm² at 2.16 Å, Pt–Hf 6.0 per nm² at 2.77–2.79 Å, Ge–Hf 6.0 per nm² at 3.13–3.14 Å", "structure": {"cell_A": [[5.761, 0.0, 0.0], [0.0, 5.779, 0.0], [0.0, 0.0, 57.6]], "symbols": "Sr Sr O O O O Hf Hf O O Sr Sr O O O O Hf Hf O O Sr Sr O O O O Hf Hf O O Sr Sr O O O O Hf Hf O O Sr Sr O O O O Hf Hf O O Pt Ti Ge Ti Ge Pt Pt Ti Ge Ti Ge Pt Pt Ti Ge Ti Ge Pt Pt Ti Ge Ti Ge Pt Pt Ti Ge Ti Ge Pt Pt Ti Ge Ti Ge Pt Pt Ti Ge Ti Ge Pt Pt Ti Ge Ti Ge Pt", "substrate_atoms": 50, "positions_from_the_learned_potential_A": [[3.0, 0.22, 7.02], [5.65, 3.11, 7.02], [3.24, 2.73, 6.88], [5.4, 5.62, 6.88], [1.18, 1.71, 8.64], [1.71, 4.6, 8.64], [0.01, 0.02, 8.88], [2.87, 2.91, 8.88], [4.58, 4.08, 9.16], [4.07, 1.19, 9.16], [2.9, 5.63, 10.97], [5.74, 2.74, 10.98], [2.5, 2.99, 10.96], [0.39, 0.1, 10.96], [4.14, 1.26, 12.7], [4.5, 4.15, 12.7], [2.88, 2.89, 12.99], [0.0, 0.0, 12.99], [1.62, 4.52, 13.28], [1.26, 1.63, 13.28], [2.85, 0.14, 15.03], [0.03, 3.03, 15.03], [3.27, 2.81, 15.03], [5.37, 5.7, 15.03], [1.26, 1.63, 16.77], [1.62, 4.52, 16.77], [0.0, 0.0, 17.06], [2.88, 2.89, 17.06], [4.5, 4.15, 17.36], [4.14, 1.26, 17.36], [2.91, 5.64, 19.1], [5.73, 2.75, 19.1], [2.49, 2.97, 19.1], [0.39, 0.08, 19.1], [4.15, 1.27, 20.89], [4.49, 4.16, 20.78], [2.88, 2.89, 21.13], [5.76, 5.76, 21.12], [1.6, 4.49, 21.39], [1.28, 1.59, 21.47], [2.81, 0.14, 23.17], [0.06, 3.01, 23.16], [3.3, 2.98, 23.18], [5.35, 5.54, 23.18], [1.27, 1.55, 24.74], [1.62, 4.47, 24.85], [5.67, 5.73, 25.17], [2.96, 2.94, 25.17], [4.73, 3.91, 25.77], [4.03, 1.14, 25.17], [3.87, 4.83, 50.72], [5.43, 0.62, 49.53], [2.35, 0.57, 49.59], [2.3, 3.26, 49.53], [5.39, 3.3, 49.59], [3.87, 1.94, 48.0], [0.99, 4.83, 48.0], [5.31, 3.38, 46.5], [2.43, 3.38, 46.47], [2.43, 0.5, 46.5], [5.31, 0.5, 46.47], [3.87, 4.83, 44.96], [0.99, 1.94, 44.96], [5.31, 0.49, 43.43], [2.43, 0.49, 43.42], [2.43, 3.38, 43.43], [5.31, 3.38, 43.42], [3.87, 1.94, 41.89], [0.99, 4.83, 41.89], [5.31, 3.38, 40.36], [2.43, 3.38, 40.35], [2.43, 0.49, 40.36], [5.31, 0.49, 40.35], [3.87, 4.83, 38.82], [0.99, 1.94, 38.82], [5.31, 0.49, 37.29], [2.43, 0.49, 37.28], [2.43, 3.38, 37.29], [5.31, 3.38, 37.28], [3.87, 1.94, 35.75], [0.99, 4.83, 35.75], [5.31, 3.38, 34.22], [2.43, 3.38, 34.21], [2.43, 0.49, 34.22], [5.31, 0.49, 34.21], [3.87, 4.83, 32.68], [0.99, 1.94, 32.68], [5.3, 0.51, 31.15], [2.43, 0.49, 31.17], [2.42, 3.39, 31.16], [5.3, 3.39, 31.15], [3.86, 1.96, 29.63], [0.97, 4.84, 29.65], [5.07, 3.61, 27.78], [2.44, 3.44, 28.16], [2.53, 0.39, 28.13], [5.26, 0.45, 28.18], [1.05, 1.86, 26.84]], "relaxed_positions_A": [[3.0, 0.22, 7.02], [5.65, 3.11, 7.02], [3.24, 2.73, 6.88], [5.4, 5.62, 6.88], [1.18, 1.71, 8.64], [1.71, 4.6, 8.64], [0.01, 0.02, 8.88], [2.87, 2.91, 8.88], [4.58, 4.08, 9.16], [4.07, 1.19, 9.16], [2.9, 5.63, 10.97], [5.74, 2.74, 10.98], [2.5, 2.99, 10.96], [0.39, 0.1, 10.96], [4.14, 1.26, 12.7], [4.5, 4.15, 12.7], [2.88, 2.89, 12.99], [0.0, 0.0, 12.99], [1.62, 4.52, 13.28], [1.26, 1.63, 13.28], [2.85, 0.14, 15.03], [0.03, 3.03, 15.03], [3.27, 2.81, 15.03], [5.37, 5.7, 15.03], [1.26, 1.63, 16.77], [1.62, 4.52, 16.77], [0.0, 0.0, 17.06], [2.88, 2.89, 17.06], [4.5, 4.15, 17.36], [4.14, 1.26, 17.36], [2.91, 5.64, 19.1], [5.73, 2.75, 19.1], [2.49, 2.97, 19.1], [0.39, 0.08, 19.1], [4.17, 1.28, 20.88], [4.48, 4.17, 20.77], [2.89, 2.9, 21.13], [5.76, 5.75, 21.13], [1.59, 4.48, 21.38], [1.3, 1.58, 21.47], [2.82, 0.12, 23.16], [0.08, 2.99, 23.17], [3.31, 3.01, 23.17], [5.35, 5.53, 23.17], [1.32, 1.52, 24.73], [1.61, 4.45, 24.84], [5.69, 5.72, 25.17], [2.98, 2.93, 25.17], [4.73, 3.91, 25.81], [4.07, 1.17, 25.12], [3.77, 4.93, 50.77], [5.33, 0.72, 49.58], [2.25, 0.67, 49.65], [2.2, 3.36, 49.58], [5.29, 3.4, 49.65], [3.77, 2.04, 48.05], [0.89, 4.93, 48.05], [5.21, 3.48, 46.55], [2.33, 3.48, 46.52], [2.33, 0.6, 46.55], [5.21, 0.6, 46.52], [3.77, 4.93, 45.01], [0.89, 2.04, 45.01], [5.21, 0.59, 43.48], [2.33, 0.59, 43.47], [2.33, 3.48, 43.48], [5.21, 3.48, 43.47], [3.77, 2.04, 41.94], [0.89, 4.93, 41.94], [5.21, 3.48, 40.41], [2.33, 3.48, 40.4], [2.33, 0.59, 40.41], [5.21, 0.59, 40.4], [3.77, 4.93, 38.87], [0.89, 2.04, 38.87], [5.21, 0.59, 37.34], [2.33, 0.59, 37.33], [2.33, 3.48, 37.34], [5.21, 3.48, 37.33], [3.77, 2.04, 35.8], [0.89, 4.93, 35.8], [5.21, 3.48, 34.27], [2.33, 3.48, 34.26], [2.33, 0.59, 34.27], [5.21, 0.59, 34.26], [3.77, 4.93, 32.73], [0.89, 2.04, 32.73], [5.2, 0.6, 31.2], [2.33, 0.59, 31.2], [2.33, 3.49, 31.2], [5.21, 3.49, 31.18], [3.76, 2.06, 29.67], [0.87, 4.94, 29.69], [4.99, 3.69, 27.87], [2.34, 3.55, 28.17], [2.4, 0.51, 28.17], [5.15, 0.55, 28.19], [0.98, 1.93, 26.82]], "largest_force_eV_per_A": 0.082}, "notes_on_the_results": {"warnings": ["Alone, the slab of TiPtGe has states deep in its gap, as a face that isn't fully reconstructed does. Its bare levels, the dipole and the work may therefore be far from a real surface's, and so may the line-up where the crystals hardly bond.", "The joined cell has next to no gap in r²SCAN, so the offsets depend on how the states there are filled."]}, "run_times": ["structure search with the learned potential PET-MAD and D3 (98 atoms): 199 s on 16 vCPUs (AMD EPYC).", "r²SCAN+rVV10 potentials and edges of a bulk crystal in our DFT code, 2 runs (3 to 20 atoms): 5 to 13 s each on 16 vCPUs (AMD EPYC).", "HSE06 band edges of a bulk crystal in our DFT code (20 atoms): 32 s on 60 vCPUs (AMD EPYC).", "HSE06 band edges of a bulk crystal in our DFT code (3 atoms): 8 s on 16 vCPUs (AMD EPYC).", "r²SCAN+rVV10 relaxation of a slab in our DFT code, 5 runs (48 to 98 atoms): 69 to 1,432 s each on 16 vCPUs (AMD EPYC, Intel Xeon).", "r²SCAN+rVV10 single point of a slab in our DFT code, 5 runs (48 to 98 atoms): 25 to 252 s each on 16 vCPUs (AMD EPYC, Intel Xeon)."]}